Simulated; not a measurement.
{"property": "binding of a point defect to a dislocation", "host": "Zr", "host_structure": "hcp", "dislocation": "prismatic ⟨a⟩ edge dislocation", "burgers_vector": "1/3⟨11-20⟩, 3.18 Å long", "line": "[0001]", "glide_plane": "{1-100}", "defect": "Ni in place of Zr", "series": ["Substitutes for Zr, and its vacancy, at the prismatic ⟨a⟩ edge dislocation in Zr, by defect", "Ni in place of Zr at the dislocations of Zr, by dislocation", "Substitutional Ni at the prismatic ⟨a⟩ edge dislocation in hcp elements, by host"], "definition": "The defect's energy in the perfect crystal less that at its best place found at the core, each over the same cell without it, so that a positive value means attraction. The defect is defined by the atoms added and removed, and may take any shape.", "cell": "A periodic cell of 648 atoms, 10.2 Å long along the line, has two straight dislocations of opposite sign. Each lies 25 Å from the nearest other, and the cell was strained to cancel its mean normal stresses across the line, which leaves shear stresses of up to 0.1 GPa. Like dislocations repeat every 43 Å on a glide plane, which makes a split or spread core narrower than a lone one. One dislocation takes the defect.", "method": "Plane-wave PAW DFT in our DFT code, at 0 K, with no vibrations or spin–orbit coupling. Every run has a cutoff of 330 eV (the middle of its fade, and below the program's default for many elements) and Gaussian smearing of 0.25 eV. PBEsol relaxed the structures, at its own lattice. The values in r²SCAN and RPBE are single points on those, scaled to each one's own volume. Each supercell's energy follows our DFT code's search for lower electronic states, magnetic ones included. The reference is a perfect supercell of 256 atoms with the same length along the line. Forces are under 0.02 eV/Å, with the atoms over 13 Å across the line from the defect held, on a 1×1×2 k-mesh that is shifted by a quarter step. Half-shifted meshes of 2×2×6 and 3×3×6 in the two cells, run from the same moments with no new search, change PBEsol's binding by +0.01 eV, which is added to each method's value. They also decide between places within 0.08 eV.", "search": "At the core the learned potential PET-OMat made 47 relaxations, from unlike sites and from random leaps. DFT relaxed 4 structures: the lowest of those and some sites picked for their strain or bonding. The perfect crystal was searched likewise, with 1 in DFT.", "known_errors": "This kind of calculation narrowly missed its check against measurements. r²SCAN gave 9 of 13 bindings within a factor of 1.5 (median error 18%), while H in Al, N in Fe, O in Ta and Ag in Al were 36 to 70% too weak. Differences between like cases had 13 of 16 signs right, but a median error of 53%, where 50% was allowed. That covers only the hosts Al, Fe, Ni, Cu, Ag, Ta and W. In a test with embedded-atom potentials, this cell bound a vacancy 27% more strongly in Mg and 57% more strongly in Zr than a cell over twice as wide. In 5 DFT repeats, a line at least half as long again changed the binding by 0.015 eV (3%) on average. In 11 random cases, a search twice as wide and from another seed changed none by over 0.03 eV (3%). On nine bindings in Al, Cu, Mo and W, eight of them in smaller cells, r²SCAN in VASP differed by 0.012 eV (2%) on average, and by at most 0.035 eV (9%). On 27 in Al, Nb and Ta it differed by 0.029 eV (4%) on average, and most for Fe, whose moments differed too: by 0.12 eV (14%) in Ta, and by 0.23 eV in Nb, where our DFT code found no binding. In 58 tests of r²SCAN, PBEsol and RPBE on small cells, these settings gave forces within 0.5% of those at 600 eV with the default cores.", "binding_energy_eV": {"PBEsol": 1.31, "r²SCAN": 1.63, "RPBE": 1.4}, "agreement": "All find attraction. They span 0.32 eV, or 22% of their mean size.", "by_place": {"about": "PBEsol's binding at each unlike place that it relaxed, on the relaxations' mesh, plus the finer meshes' change of the best place's binding. So the other rows can be 0.1 eV off.", "columns": ["x from the core's middle (Å)", "y", "the clean site's volume (% over the crystal's)", "nearest atoms", "binding (eV)"], "rows": [[1.0, -1.3, -4.2, "7 Zr at 2.60–3.21 Å", 1.31], [-2.0, -1.3, -4.0, "7 Zr at 2.59–3.19 Å", 1.28], [1.1, 2.9, 9.0, "5 Zr at 2.36–2.93 Å", 0.22], [19.2, 3.0, 0.0, "12 Zr at 2.95–3.24 Å", 0.05, "between the dislocations"]]}, "structures_in_PBEsol": {"about": "Of the main states. Atoms are given in Å from the guest, with z along the line, and at the core y normal to {1-100}. The crystal's nearest neighbours are 3.17 Å apart. A Löwdin charge depends on its basis, and suits only a comparison of the two places.", "clean_core": {"atoms_unlike_the_crystal's_by_common_neighbour_analysis_in_5.12_ang_of_line": {"other": 16}}, "at_the_core": {"ang_from_the_core's_middle": 1.6, "side": "the extra half-plane's (compressed)", "clean_site's_Voronoi_volume_percent_over_the_crystal's": -4.2, "nearest_atoms": "7 Zr at 2.60–3.21 Å", "ang_off_its_site": 0.19, "host_atoms_that_moved_over_0.3_bonds": 0, "Lowdin_charge_e": 0.4, "moment_added_to_the_cell_muB": 0.0, "atoms": ["Ni 0.00 0.00 0.00", "Zr 0.06 2.60 0.00", "Zr 2.60 -0.13 0.00", "Zr -2.61 -0.18 0.00", "Zr 0.01 -1.54 2.22", "Zr 0.01 -1.54 -2.23", "Zr -1.49 1.12 2.62", "Zr -1.49 1.12 -2.62", "Zr 1.48 1.13 2.67", "Zr 1.48 1.13 -2.67", "Zr 1.57 -2.98 0.00", "Zr -1.53 -3.00 0.00", "Zr -2.97 -1.80 2.56", "Zr -2.97 -1.80 -2.56", "Zr 2.97 -1.80 2.56", "Zr 2.97 -1.80 -2.56", "Zr -3.26 2.86 0.00", "Zr 3.44 2.89 0.00"]}, "in_the_perfect_crystal": {"nearest_atoms": "12 Zr at 3.03–3.10 Å", "ang_off_its_site": 0.01, "host_atoms_that_moved_over_0.3_bonds": 0, "Lowdin_charge_e": 0.38, "moment_added_to_the_cell_muB": 0.0, "atoms": ["Ni 0.00 0.00 0.00", "Zr 0.00 1.75 2.48", "Zr 1.53 -0.89 2.48", "Zr -1.52 -0.89 2.49", "Zr 0.00 1.75 -2.49", "Zr -1.52 -0.89 -2.49", "Zr 1.53 -0.89 -2.49", "Zr -3.09 0.05 -0.01", "Zr -1.59 2.65 -0.01", "Zr 1.60 2.65 -0.01", "Zr -1.50 -2.71 0.00", "Zr 3.10 0.04 -0.01", "Zr 1.51 -2.71 -0.01", "Zr -3.19 1.84 2.58", "Zr 3.20 1.84 2.58", "Zr -3.19 1.84 -2.59", "Zr 0.01 -3.70 2.58", "Zr 3.20 1.84 -2.59", "Zr 0.00 -3.70 -2.59"]}}, "run_times": ["PBEsol relaxation of the host alone in the dipole's cell, with a search for lower electronic states, in our DFT code (648 atoms): 279 s on one H100.", "a search of a defect's sites and shapes, with the learned potential PET-OMat, 2 runs (256 to 648 atoms): 66 to 118 s each on 16 vCPUs (AMD EPYC 9755).", "PBEsol relaxation of the defect in the dipole's cell, with a search for lower electronic states, in our DFT code, 4 runs (648 atoms): 226 to 257 s each on one H100.", "PBEsol single point of the host alone in the dipole's cell, on a finer mesh, in our DFT code (648 atoms): 116 s on one H100.", "PBEsol single point of the defect in the dipole's cell, on a finer mesh, in our DFT code, 2 runs (648 atoms): 101 to 129 s each on one H100.", "r²SCAN single point of the defect in the dipole's cell, with a search for lower electronic states, in our DFT code (648 atoms): 475 s on one H100.", "r²SCAN single point of the host alone in the dipole's cell, with a search for lower electronic states, in our DFT code (648 atoms): 447 s on one H100.", "RPBE single point of the defect in the dipole's cell, with a search for lower electronic states, in our DFT code (648 atoms): 207 s on one H100.", "RPBE single point of the host alone in the dipole's cell, with a search for lower electronic states, in our DFT code (648 atoms): 210 s on one H100.", "PBEsol relaxation of the host alone in the perfect supercell, with a search for lower electronic states, in our DFT code (256 atoms): 39 s on one H100.", "PBEsol relaxation of the defect in the perfect supercell, with a search for lower electronic states, in our DFT code (256 atoms): 47 s on one H100.", "PBEsol single point of the host alone in the perfect supercell, on a finer mesh, in our DFT code (256 atoms): 26 s on one H100.", "PBEsol single point of the defect in the perfect supercell, on a finer mesh, in our DFT code (256 atoms): 46 s on one H100.", "r²SCAN single point of the defect in the perfect supercell, with a search for lower electronic states, in our DFT code (256 atoms): 96 s on one H100.", "r²SCAN single point of the host alone in the perfect supercell, with a search for lower electronic states, in our DFT code (256 atoms): 64 s on one H100.", "RPBE single point of the defect in the perfect supercell, with a search for lower electronic states, in our DFT code (256 atoms): 54 s on one H100.", "RPBE single point of the host alone in the perfect supercell, with a search for lower electronic states, in our DFT code (256 atoms): 40 s on one H100."]}